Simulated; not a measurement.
{"material": "Fm-3m Mg₂Sn(110) on I-42d AgInSe₂(101)", "family": "junctions of semiconductors and insulators", "design": {"substrate": "AgInSe2", "film": "Mg2Sn", "fit": 1}, "method": "One abrupt interface between two stoichiometric slabs in vacuum, at 0 K, with the film strained to the substrate. Indices are on the axes of each space group's standard setting. Each crystal was relaxed beforehand in r²SCAN+rVV10 in VASP. The learned potential PET-MAD ranked its faces and endings, and with D3 chose the arrangement, and but for magnetic metals and some other magnets set the film's thinning and inner displacements and each slab's far face, which DFT holds as they are. r²SCAN+rVV10 in our DFT code (PAW, 480 eV, dipole correction) relaxed up to 6 Å on each side of the interface, and the same atoms of each slab alone, for up to three pairs of endings. The values are those of the pair with the highest work of separation less the cost of its two cuts, which is the potential's less what the bare slabs gain in DFT. Band edges are those of the unstrained bulk crystals in HSE06, plus any spin–orbit shift from r²SCAN in VASP, lined up by the atoms' potentials in each slab's middle, and followed to the interface along any field there.", "check_against_measurements": {"summary": "The valence offsets were compared with published measurements on 103 pairs, whatever face was measured, and the conduction offsets on 40, many of them derived from measured gaps. They were 0.91 and 0.93 eV off (root mean square). Half of the valence offsets were within 0.38 eV, but 19 missed by over 1 eV, and the worst by 3.9 eV. Sorted afterwards, those with a face that is said to be made neutral by a partly filled plane, or with a warning of a field, did no better than predicting no change, and those with a gap of over 6 eV were about 1.2 eV off. The work and the dipole are unchecked. About a fifth of the library was added after this comparison: most of its magnets, ordered alloys and semimetals, every crystal of over 24 atoms, and those with Pr, Nd or a noble gas.", "properties": {"valence offset": {"bar": "missed, with a mean error in a change of 0.92 eV, against a bar of 0.35 and 1.76 for predicting no change", "least_change_taken_as_resolved": "0.95 eV"}, "conduction offset": {"bar": "missed, with a mean error in a change of 0.70 eV, against a bar of 0.35 and 1.42 for predicting no change", "least_change_taken_as_resolved": "0.95 eV"}}}, "known_limit": "Our DFT code often warns that a k-mesh, which is shifted off Γ, lacks the crystal's symmetry. For 107 bulk crystals with that warning, the HSE06 gaps were within 0.1 eV of VASP's. Its effect on the slabs is untested.", "warnings": ["Nothing tests how far the two crystals would react in time, or whether this interface could be grown. Other faces, endings or oxygen contents can give very different values."], "caution": "Some of these results are doubtful; see the notes after them.", "substrate": {"formula": "AgInSe2", "space_group": "I-42d", "lattice_lengths_A": [6.128, 6.128, 11.779], "face": "(101)", "cells_in_the_ending": 1, "outer_planes_before_relaxing": "Se, In at 0.7 Å, Se at 1.3 Å, In at 2.0 Å", "on_the_relaxed_bare_face": "each element's outermost atom lies at a depth of 0.0 Å for Se, 1.3 Å for In and 3.2 Å for Ag", "hse06_gap_eV": 0.88, "r2scan_rvv10_gap_without_spin_orbit_coupling_eV": 0.36, "spin_orbit_coupling_included": true, "bare_ionisation_energy_eV": 5.95, "bare_electron_affinity_eV": 5.07}, "film": {"formula": "Mg2Sn", "space_group": "Fm-3m", "lattice_lengths_A": [6.737, 6.737, 6.737], "face": "(110)", "cells_in_the_ending": 1, "outer_planes_before_relaxing": "Mg₂Sn, Mg₂Sn at 2.4 Å", "on_the_relaxed_bare_face": "each element's outermost atom lies at a depth of 0.0 Å for Sn and 0.3 Å for Mg", "note": "The lattice lengths are the unstrained crystal's, and the bare levels the strained film's.", "hse06_gap_eV": 0.04, "r2scan_rvv10_gap_without_spin_orbit_coupling_eV": 0.2, "spin_orbit_coupling_included": true, "bare_ionisation_energy_eV": 3.8, "bare_electron_affinity_eV": 3.76}, "fit": "4 cells of Mg₂Sn(110) on 3 of AgInSe₂(101), with [1-11] along [1-3-1], in 122.1 Å² and 240 atoms; the film is strained by −1.5% and −3.5% in the plane and +1.3% along its normal", "values": {"valence_offset_eV": 1.5, "conduction_offset_eV": 0.66, "work_of_separation_J_per_m2": 0.99, "shortest_distance_across_A": 2.59, "interface_dipole_eV": -0.64, "alignment": "a broken gap (type III), with the lower conduction edge in AgInSe₂ and the higher valence edge in Mg₂Sn"}, "standard_errors": {"work_of_separation_J_per_m2": 0.02, "valence_offset_eV": 0.2, "conduction_offset_eV": 0.2, "interface_dipole_eV": 0.21, "shortest_distance_across_A": 0.01}, "definitions": {"valence_offset_eV": "The film's valence edge less the substrate's.", "conduction_offset_eV": "The film's conduction edge less the substrate's.", "work_of_separation_J_per_m2": "The energy to part the interface into two relaxed slabs, with the film still strained.", "shortest_distance_across_A": "The shortest distance between an atom of the substrate and one of the film.", "interface_dipole_eV": "How far joining raises the film's levels against the substrate's, from where a common vacuum level puts them.", "standard_errors": "Rough allowances for tied endings, a field in a slab, charge in r²SCAN's bands or a semimetal's gap on the k-mesh. They aren't statistical, and leave out the method's own error."}, "search": ["the learned potential PET-MAD, with D3's dispersion, relaxed 32 placings of 2 pairs of endings, and has a work of separation of 1.01 J/m² for this one", "AgInSe₂ ends, before relaxing and in one cell of its face, in Se, In at 0.7 Å, Se at 1.3 Å, In at 2.0 Å", "Mg₂Sn ends, before relaxing and in one cell of its face, in Mg₂Sn, Mg₂Sn at 2.4 Å"], "other_endings": ["in the same DFT with AgInSe₂ ending in Ag, Se at 0.7 Å, Ag at 1.4 Å, Se at 2.1 Å, which ranks 0.04 J/m² behind: valence offset +1.52 eV, conduction offset +0.68 eV, dipole −0.53 eV and work of separation 0.96 J/m², with a bare ionisation energy of 5.85 eV for AgInSe₂ and Mg–Se nearest across (its joined cell's furthest atom, of Ag, moved 1.85 Å; less sure, for charge in r²SCAN's own bands, a rearranged joined cell and a rearranged bare slab)", "another pair of endings ties with the first, in this ranking or in the potential's alone, so its values could have come first"], "bonding": "shortest distance across 2.59 Å (Mg–Se, the film's atom first); contacts within 1.17 times their covalent radii and 0.7 Å of both atoms' shortest: Mg–Se 6.6 per nm² at 2.59–2.82 Å, Sn–In 2.5 per nm² at 2.76–2.88 Å, Mg–In 2.5 per nm² at 3.04–3.24 Å", "structure": {"cell_A": [[9.192, 6.639, 0.0], [-9.192, 6.639, 0.0], [0.0, 0.0, 64.0]], "symbols": "Ag Se Ag Se In Se In Se Ag Se Ag Se In Se In Se Ag Se Ag Se In Se In Se Ag Se Ag Se In Se In Se Ag Se Ag Se In Se In Se Ag Se Ag Se In Se In Se Ag Se Ag Se In Se In Se Ag Se Ag Se In Se In Se Ag Se Ag Se In Se In Se Ag Se Ag Se In Se In Se Ag Se Ag Se In Se In Se Ag Se Ag Se In Se In Se Ag Se Ag Se In Se In Se Ag Se Ag Se In Se In Se Ag Se Ag Se In Se In Se Mg Mg Sn Mg Mg Sn Mg Mg Sn Mg Mg Sn Mg Mg Sn Mg Mg Sn Mg Mg Sn Mg Mg Sn Mg Mg Sn Mg Mg Sn Mg Mg Sn Mg Mg Sn Mg Mg Sn Mg Mg Sn Mg Mg Sn Mg Mg Sn Mg Mg Sn Mg Mg Sn Mg Mg Sn Mg Mg Sn Mg Mg Sn Mg Mg Sn Mg Mg Sn Mg Mg Sn Mg Mg Sn Mg Mg Sn Mg Mg Sn Mg Mg Sn Mg Mg Sn Mg Mg Sn Mg Mg Sn Mg Mg Sn Mg Mg Sn Mg Mg Sn Mg Mg Sn Mg Mg Sn Mg Mg Sn Mg Mg Sn Mg Mg Sn Mg Mg Sn", "substrate_atoms": 120, "positions_from_the_learned_potential_A": [[-0.12, 13.02, 7.78], [1.1, 7.86, 7.07], [2.75, 9.18, 8.5], [1.69, 11.7, 8.84], [0.1, 7.21, 9.34], [-1.43, 9.18, 10.17], [0.02, 11.26, 10.8], [-4.6, 6.59, 11.44], [3.06, 8.6, 12.16], [1.5, 10.62, 12.84], [-6.13, 5.99, 13.52], [-1.53, 8.02, 14.22], [-0.0, 10.02, 14.87], [-4.56, 5.39, 15.55], [3.06, 7.4, 16.23], [1.53, 9.4, 16.88], [-6.13, 4.79, 17.59], [-1.56, 6.81, 18.27], [-0.0, 8.82, 18.95], [-4.6, 4.21, 19.66], [-0.0, 12.85, 20.31], [1.56, 8.22, 20.99], [3.06, 10.23, 21.67], [-7.66, 5.59, 22.32], [-0.0, 7.62, 23.03], [-1.56, 9.63, 23.71], [-0.0, 11.65, 24.39], [1.53, 7.04, 25.1], [3.06, 9.04, 25.75], [1.56, 11.05, 26.43], [-6.13, 6.42, 27.11], [-1.53, 8.42, 27.76], [0.01, 10.42, 28.47], [-4.6, 6.08, 29.18], [3.17, 7.61, 29.84], [1.81, 9.89, 30.32], [-6.23, 5.45, 31.09], [-1.32, 7.39, 31.99], [0.68, 9.1, 32.49], [-4.51, 4.94, 33.03], [2.94, 6.38, 7.78], [-5.03, 7.86, 7.07], [-3.38, 9.18, 8.5], [4.76, 5.06, 8.84], [-6.03, 7.21, 9.34], [1.63, 2.54, 10.17], [3.08, 4.62, 10.8], [7.66, 6.59, 11.44], [-3.06, 8.6, 12.16], [4.56, 3.98, 12.84], [6.13, 5.99, 13.52], [1.53, 1.38, 14.22], [3.06, 3.38, 14.87], [-1.5, 12.03, 15.55], [-3.06, 7.4, 16.23], [-4.6, 9.4, 16.88], [6.13, 4.79, 17.59], [-7.69, 6.81, 18.27], [-6.13, 8.82, 18.95], [-1.53, 10.85, 19.66], [3.06, 6.21, 20.31], [-4.56, 8.22, 20.99], [-3.06, 10.23, 21.67], [4.6, 5.59, 22.32], [-6.13, 7.62, 23.03], [1.5, 3.0, 23.71], [3.06, 5.01, 24.39], [-4.6, 7.04, 25.1], [-3.06, 9.04, 25.75], [4.63, 4.41, 26.43], [6.13, 6.42, 27.11], [1.53, 1.78, 27.76], [3.22, 3.68, 28.52], [7.59, 5.75, 29.17], [-2.92, 8.02, 29.96], [-4.64, 9.87, 30.77], [6.19, 5.19, 31.27], [-7.8, 7.49, 31.58], [2.92, 2.71, 32.79], [-0.95, 11.35, 32.95], [-3.19, 6.38, 7.78], [7.23, 7.86, 7.07], [-0.31, 2.54, 8.5], [-1.37, 5.06, 8.84], [6.23, 7.21, 9.34], [4.7, 9.18, 10.17], [-3.04, 4.62, 10.8], [1.53, 6.59, 11.44], [-0.0, 1.96, 12.16], [-1.56, 3.98, 12.84], [-0.0, 5.99, 13.52], [4.6, 8.02, 14.22], [-3.06, 3.38, 14.87], [1.56, 5.39, 15.55], [-0.0, 0.77, 16.23], [-1.53, 2.76, 16.88], [-0.0, 4.79, 17.59], [4.56, 6.81, 18.27], [6.13, 8.82, 18.95], [1.53, 4.21, 19.66], [-3.06, 6.21, 20.31], [-1.5, 1.58, 20.99], [-0.0, 3.59, 21.67], [-1.53, 5.59, 22.32], [6.13, 7.62, 23.03], [4.56, 9.63, 23.71], [-3.06, 5.01, 24.39], [7.66, 7.04, 25.1], [-0.0, 2.4, 25.75], [-1.5, 4.41, 26.43], [-0.0, 6.42, 27.11], [4.6, 8.42, 27.76], [-3.34, 4.01, 28.25], [1.52, 5.7, 29.11], [-0.3, 1.33, 29.57], [-1.78, 3.33, 30.34], [-0.19, 5.29, 30.98], [4.59, 7.1, 32.02], [-3.0, 2.62, 32.52], [1.06, 4.74, 33.22], [-2.52, 6.63, 56.65], [-2.52, 3.49, 56.65], [-4.82, 5.06, 56.93], [4.37, 10.11, 54.42], [-4.82, 6.64, 54.43], [6.67, 8.38, 54.38], [-2.52, 6.74, 51.97], [-2.52, 3.38, 51.97], [-4.82, 5.06, 51.97], [4.37, 10.06, 49.56], [-4.82, 6.7, 49.56], [6.67, 8.38, 49.56], [-2.52, 6.74, 47.14], [-2.52, 3.38, 47.14], [-4.82, 5.06, 47.14], [4.37, 10.06, 44.73], [-4.82, 6.7, 44.73], [6.67, 8.38, 44.73], [-2.52, 6.74, 42.32], [-2.52, 3.38, 42.32], [-4.82, 5.06, 42.32], [4.37, 10.06, 39.9], [-4.82, 6.7, 39.9], [6.67, 8.38, 39.9], [-2.5, 6.73, 37.51], [-2.47, 3.38, 37.46], [-4.79, 5.0, 37.54], [4.34, 10.02, 35.12], [-4.69, 6.61, 35.08], [-2.36, 1.71, 35.06], [2.08, 6.63, 56.65], [2.08, 3.49, 56.65], [-0.22, 5.06, 56.93], [-0.22, 3.47, 54.42], [-0.22, 6.64, 54.43], [2.07, 1.74, 54.38], [2.07, 6.74, 51.97], [2.07, 3.38, 51.97], [-0.23, 5.06, 51.97], [-0.23, 3.42, 49.56], [-0.23, 6.7, 49.56], [2.07, 1.74, 49.56], [2.07, 6.74, 47.14], [2.07, 3.38, 47.14], [-0.23, 5.06, 47.14], [-0.23, 3.42, 44.73], [-0.23, 6.7, 44.73], [2.07, 1.74, 44.73], [2.07, 6.74, 42.32], [2.07, 3.38, 42.32], [-0.23, 5.06, 42.32], [-0.23, 3.42, 39.9], [-0.23, 6.7, 39.9], [2.07, 1.74, 39.9], [1.99, 6.8, 37.39], [2.08, 3.38, 37.53], [-0.21, 5.07, 37.48], [-0.07, 3.37, 35.14], [-0.27, 6.68, 34.63], [2.11, 1.53, 35.29], [-7.12, 6.63, 56.65], [2.08, 10.13, 56.65], [-0.22, 11.7, 56.93], [-0.22, 10.11, 54.42], [8.97, 6.64, 54.43], [2.07, 8.38, 54.38], [-7.12, 6.74, 51.97], [2.07, 10.01, 51.97], [-0.23, 11.7, 51.97], [-0.23, 10.06, 49.56], [8.97, 6.7, 49.56], [2.07, 8.38, 49.56], [-7.12, 6.74, 47.14], [2.07, 10.01, 47.14], [-0.23, 11.7, 47.14], [-0.23, 10.06, 44.73], [8.97, 6.7, 44.73], [2.07, 8.38, 44.73], [-7.12, 6.74, 42.32], [2.07, 10.01, 42.32], [-0.23, 11.7, 42.32], [-0.23, 10.06, 39.9], [8.97, 6.7, 39.9], [2.07, 8.38, 39.9], [-7.09, 6.63, 37.6], [2.01, 10.05, 37.47], [-0.25, 11.75, 37.58], [-0.45, 10.2, 35.26], [-0.02, 0.34, 33.77], [1.97, 8.51, 35.0], [6.67, 6.63, 56.65], [-2.52, 10.13, 56.65], [4.37, 5.06, 56.93], [4.37, 3.47, 54.42], [4.37, 6.64, 54.43], [-2.52, 8.38, 54.38], [6.67, 6.74, 51.97], [-2.52, 10.01, 51.97], [4.37, 5.06, 51.97], [4.37, 3.42, 49.56], [4.37, 6.7, 49.56], [-2.52, 8.38, 49.56], [6.67, 6.74, 47.14], [-2.52, 10.01, 47.14], [4.37, 5.06, 47.14], [4.37, 3.42, 44.73], [4.37, 6.7, 44.73], [-2.52, 8.38, 44.73], [6.67, 6.74, 42.32], [-2.52, 10.01, 42.32], [4.37, 5.06, 42.32], [4.37, 3.42, 39.9], [4.37, 6.7, 39.9], [-2.52, 8.38, 39.9], [6.7, 6.73, 37.44], [-2.53, 10.02, 37.56], [4.34, 5.18, 37.39], [4.44, 3.23, 35.36], [4.32, 6.84, 34.69], [-2.51, 8.33, 35.23]], "relaxed_positions_A": [[-0.12, 13.02, 7.78], [1.1, 7.86, 7.07], [2.75, 9.18, 8.5], [1.69, 11.7, 8.84], [0.1, 7.21, 9.34], [-1.43, 9.18, 10.17], [0.02, 11.26, 10.8], [-4.6, 6.59, 11.44], [3.06, 8.6, 12.16], [1.5, 10.62, 12.84], [-6.13, 5.99, 13.52], [-1.53, 8.02, 14.22], [0.0, 10.02, 14.87], [-4.56, 5.39, 15.55], [3.06, 7.4, 16.23], [1.53, 9.4, 16.88], [-6.13, 4.79, 17.59], [-1.56, 6.81, 18.27], [0.0, 8.82, 18.95], [-4.6, 4.21, 19.66], [0.0, 12.85, 20.31], [1.56, 8.22, 20.99], [3.06, 10.23, 21.67], [-7.66, 5.59, 22.32], [0.0, 7.62, 23.03], [-1.56, 9.63, 23.71], [0.0, 11.65, 24.39], [1.53, 7.04, 25.1], [3.06, 9.04, 25.75], [1.56, 11.05, 26.43], [-6.13, 6.42, 27.11], [-1.53, 8.42, 27.76], [0.02, 10.42, 28.5], [-4.61, 6.07, 29.17], [3.18, 7.58, 29.86], [1.84, 9.86, 30.31], [-6.23, 5.42, 31.11], [-1.34, 7.41, 31.96], [0.67, 9.07, 32.48], [-4.48, 4.96, 33.01], [2.94, 6.38, 7.78], [-5.03, 7.86, 7.07], [-3.38, 9.18, 8.5], [4.76, 5.06, 8.84], [-6.03, 7.21, 9.34], [1.63, 2.54, 10.17], [3.08, 4.62, 10.8], [7.66, 6.59, 11.44], [-3.06, 8.6, 12.16], [4.56, 3.98, 12.84], [6.13, 5.99, 13.52], [1.53, 1.38, 14.22], [3.06, 3.38, 14.87], [-1.5, 12.03, 15.55], [-3.06, 7.4, 16.23], [-4.6, 9.4, 16.88], [6.13, 4.79, 17.59], [-7.69, 6.81, 18.27], [-6.13, 8.82, 18.95], [-1.53, 10.85, 19.66], [3.06, 6.21, 20.31], [-4.56, 8.22, 20.99], [-3.06, 10.23, 21.67], [4.6, 5.59, 22.32], [-6.13, 7.62, 23.03], [1.5, 3.0, 23.71], [3.06, 5.01, 24.39], [-4.6, 7.04, 25.1], [-3.06, 9.04, 25.75], [4.63, 4.41, 26.43], [6.13, 6.42, 27.11], [1.53, 1.78, 27.76], [3.21, 3.7, 28.54], [7.58, 5.74, 29.15], [-2.95, 8.03, 29.97], [-4.66, 9.89, 30.78], [6.2, 5.17, 31.3], [-7.78, 7.47, 31.57], [2.9, 2.7, 32.8], [-0.93, 11.33, 32.93], [-3.19, 6.38, 7.78], [7.23, 7.86, 7.07], [-0.31, 2.54, 8.5], [-1.37, 5.06, 8.84], [6.23, 7.21, 9.34], [4.7, 9.18, 10.17], [-3.04, 4.62, 10.8], [1.53, 6.59, 11.44], [0.0, 1.96, 12.16], [-1.56, 3.98, 12.84], [0.0, 5.99, 13.52], [4.6, 8.02, 14.22], [-3.06, 3.38, 14.87], [1.56, 5.39, 15.55], [0.0, 0.77, 16.23], [-1.53, 2.76, 16.88], [0.0, 4.79, 17.59], [4.56, 6.81, 18.27], [6.13, 8.82, 18.95], [1.53, 4.21, 19.66], [-3.06, 6.21, 20.31], [-1.5, 1.58, 20.99], [0.0, 3.59, 21.67], [-1.53, 5.59, 22.32], [6.13, 7.62, 23.03], [4.56, 9.63, 23.71], [-3.06, 5.01, 24.39], [7.66, 7.04, 25.1], [0.0, 2.4, 25.75], [-1.5, 4.41, 26.43], [0.0, 6.42, 27.11], [4.6, 8.42, 27.76], [-3.31, 4.0, 28.3], [1.5, 5.71, 29.11], [-0.29, 1.3, 29.59], [-1.77, 3.3, 30.38], [-0.22, 5.3, 31.01], [4.61, 7.11, 32.02], [-3.0, 2.64, 32.56], [1.07, 4.75, 33.22], [-2.49, 6.65, 56.66], [-2.49, 3.51, 56.66], [-4.79, 5.08, 56.94], [4.4, 10.13, 54.43], [-4.79, 6.66, 54.44], [6.69, 8.4, 54.39], [-2.5, 6.76, 51.98], [-2.5, 3.4, 51.98], [-4.8, 5.08, 51.98], [4.4, 10.08, 49.57], [-4.8, 6.72, 49.57], [6.7, 8.4, 49.57], [-2.5, 6.76, 47.15], [-2.5, 3.4, 47.15], [-4.8, 5.08, 47.15], [4.4, 10.08, 44.74], [-4.8, 6.72, 44.74], [6.7, 8.4, 44.74], [-2.5, 6.76, 42.33], [-2.5, 3.4, 42.33], [-4.8, 5.08, 42.33], [4.4, 10.08, 39.91], [-4.8, 6.72, 39.91], [6.7, 8.4, 39.91], [-2.5, 6.75, 37.54], [-2.43, 3.39, 37.47], [-4.76, 4.97, 37.52], [4.36, 10.03, 35.11], [-4.68, 6.6, 35.11], [-2.33, 1.67, 35.06], [2.1, 6.65, 56.66], [2.1, 3.51, 56.66], [-0.2, 5.08, 56.94], [-0.2, 3.49, 54.43], [-0.2, 6.66, 54.44], [2.1, 1.76, 54.39], [2.1, 6.76, 51.98], [2.1, 3.4, 51.98], [-0.2, 5.08, 51.98], [-0.2, 3.44, 49.57], [-0.2, 6.72, 49.57], [2.1, 1.76, 49.57], [2.1, 6.76, 47.15], [2.1, 3.4, 47.15], [-0.2, 5.08, 47.15], [-0.2, 3.44, 44.74], [-0.2, 6.72, 44.74], [2.1, 1.76, 44.74], [2.1, 6.76, 42.33], [2.1, 3.4, 42.33], [-0.2, 5.08, 42.33], [-0.2, 3.44, 39.91], [-0.2, 6.72, 39.91], [2.1, 1.76, 39.91], [2.01, 6.82, 37.41], [2.1, 3.4, 37.53], [-0.19, 5.09, 37.46], [-0.05, 3.35, 35.15], [-0.22, 6.67, 34.84], [2.1, 1.49, 35.29], [-7.09, 6.65, 56.66], [2.1, 10.15, 56.66], [-0.2, 11.72, 56.94], [-0.2, 10.13, 54.43], [9.0, 6.66, 54.44], [2.1, 8.4, 54.39], [-7.09, 6.76, 51.98], [2.1, 10.03, 51.98], [-0.2, 11.72, 51.98], [-0.2, 10.08, 49.57], [8.99, 6.72, 49.57], [2.1, 8.4, 49.57], [-7.09, 6.76, 47.15], [2.1, 10.03, 47.15], [-0.2, 11.72, 47.15], [-0.2, 10.08, 44.74], [8.99, 6.72, 44.74], [2.1, 8.4, 44.74], [-7.09, 6.76, 42.33], [2.1, 10.03, 42.33], [-0.2, 11.72, 42.33], [-0.2, 10.08, 39.91], [8.99, 6.72, 39.91], [2.1, 8.4, 39.91], [-7.02, 6.63, 37.67], [2.02, 10.07, 37.47], [-0.21, 11.81, 37.52], [-0.45, 10.18, 35.26], [-0.01, 0.32, 33.76], [2.0, 8.52, 34.96], [6.7, 6.65, 56.66], [-2.49, 10.15, 56.66], [4.4, 5.08, 56.94], [4.4, 3.49, 54.43], [4.4, 6.66, 54.44], [-2.5, 8.4, 54.39], [6.69, 6.76, 51.98], [-2.5, 10.03, 51.98], [4.4, 5.08, 51.98], [4.4, 3.44, 49.57], [4.4, 6.72, 49.57], [-2.5, 8.4, 49.57], [6.69, 6.76, 47.15], [-2.5, 10.03, 47.15], [4.4, 5.08, 47.15], [4.4, 3.44, 44.74], [4.4, 6.72, 44.74], [-2.5, 8.4, 44.74], [6.69, 6.76, 42.33], [-2.5, 10.03, 42.33], [4.4, 5.08, 42.33], [4.4, 3.44, 39.91], [4.4, 6.72, 39.91], [-2.5, 8.4, 39.91], [6.7, 6.74, 37.5], [-2.51, 10.03, 37.55], [4.35, 5.2, 37.34], [4.45, 3.18, 35.38], [4.35, 6.83, 34.73], [-2.49, 8.31, 35.2]], "largest_force_eV_per_A": 0.019}, "notes_on_the_results": {"warnings": ["r²SCAN all but closes Mg₂Sn's gap, so its edges are less sure.", "In r²SCAN's narrower gaps the two crystals' bands overlap, so charge that passes between them may make the offsets too small.", "The joined cell has rearranged, moving an atom of Mg in Mg₂Sn by 1.4 Å, and another search could end elsewhere."]}, "run_times": ["structure search with the learned potential PET-MAD and D3 (240 atoms): 586 s on 16 vCPUs (AMD EPYC).", "r²SCAN+rVV10 potentials and edges of a bulk crystal in our DFT code, 2 runs (3 to 8 atoms): 4 to 7 s each on 16 vCPUs (AMD EPYC).", "HSE06 band edges of a bulk crystal in our DFT code, 2 runs (3 to 8 atoms): 6 to 14 s each on 16 vCPUs (AMD EPYC).", "r²SCAN+rVV10 relaxation of a slab in our DFT code, 5 runs (120 to 240 atoms): 129 to 1,810 s each on 16 vCPUs (AMD EPYC, Intel Xeon).", "r²SCAN+rVV10 single point of a slab in our DFT code, 5 runs (120 to 240 atoms): 61 to 759 s each on 16 vCPUs (AMD EPYC, Intel Xeon)."]}